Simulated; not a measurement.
{"material": "F-43m ZnS(110) on Pnma Sr₂Si(100)", "family": "junctions of semiconductors and insulators", "design": {"substrate": "Sr2Si", "film": "ZnS", "fit": 1}, "method": "One abrupt interface between two stoichiometric slabs in vacuum, at 0 K, with the film strained to the substrate. Indices are on the axes of each space group's standard setting. Each crystal was relaxed beforehand in r²SCAN+rVV10 in VASP. The learned potential PET-MAD ranked its faces and endings, and with D3 chose the arrangement, and but for magnetic metals and some other magnets set the film's thinning and inner displacements and each slab's far face, which DFT holds as they are. r²SCAN+rVV10 in our DFT code (PAW, 480 eV, dipole correction) relaxed up to 6 Å on each side of the interface, and the same atoms of each slab alone, for up to three pairs of endings. The values are those of the pair with the highest work of separation less the cost of its two cuts, which is the potential's less what the bare slabs gain in DFT. Band edges are those of the unstrained bulk crystals in HSE06, plus any spin–orbit shift from r²SCAN in VASP, lined up by the atoms' potentials in each slab's middle, and followed to the interface along any field there.", "check_against_measurements": {"summary": "The valence offsets were compared with published measurements on 103 pairs, whatever face was measured, and the conduction offsets on 40, many of them derived from measured gaps. They were 0.91 and 0.93 eV off (root mean square). Half of the valence offsets were within 0.38 eV, but 19 missed by over 1 eV, and the worst by 3.9 eV. Sorted afterwards, those with a face that is said to be made neutral by a partly filled plane, or with a warning of a field, did no better than predicting no change, and those with a gap of over 6 eV were about 1.2 eV off. The work and the dipole are unchecked. About a fifth of the library was added after this comparison: most of its magnets, ordered alloys and semimetals, every crystal of over 24 atoms, and those with Pr, Nd or a noble gas.", "properties": {"valence offset": {"bar": "missed, with a mean error in a change of 0.92 eV, against a bar of 0.35 and 1.76 for predicting no change", "least_change_taken_as_resolved": "0.95 eV"}, "conduction offset": {"bar": "missed, with a mean error in a change of 0.70 eV, against a bar of 0.35 and 1.42 for predicting no change", "least_change_taken_as_resolved": "0.95 eV"}}}, "warnings": ["Nothing tests whether the two crystals would react, or whether this interface could be grown. Other faces, endings or oxygen contents can give very different values."], "caution": "Some of these results are doubtful; see the notes after them.", "substrate": {"formula": "Sr2Si", "space_group": "Pnma", "lattice_lengths_A": [8.091, 5.12, 9.56], "face": "(100)", "cells_in_the_ending": 1, "outer_planes_before_relaxing": "Sr, Sr at 1.1 Å, Si₂ at 1.9 Å, Sr at 2.7 Å", "hse06_gap_eV": 0.79, "r2scan_rvv10_gap_without_spin_orbit_coupling_eV": 0.59, "spin_orbit_coupling_included": true, "bare_ionisation_energy_eV": 2.44, "bare_electron_affinity_eV": 1.65}, "film": {"formula": "ZnS", "space_group": "F-43m", "lattice_lengths_A": [5.37, 5.37, 5.37], "face": "(110)", "cells_in_the_ending": 1, "outer_planes_before_relaxing": "ZnS, ZnS at 1.9 Å", "note": "The lattice lengths are the unstrained crystal's, and the bare levels the strained film's.", "hse06_gap_eV": 3.4, "r2scan_rvv10_gap_without_spin_orbit_coupling_eV": 2.7, "spin_orbit_coupling_included": true, "bare_ionisation_energy_eV": 6.75, "bare_electron_affinity_eV": 3.34}, "fit": "5 cells of ZnS(110) on 2 of Sr₂Si(100), with [001] along [010], in 97.9 Å² and 172 atoms; the film is strained by +0.7% and −4.7% in the plane and +2.2% along its normal", "values": {"valence_offset_eV": -2.0, "conduction_offset_eV": 0.61, "work_of_separation_J_per_m2": 1.42, "shortest_distance_across_A": 2.18, "interface_dipole_eV": 2.31, "alignment": "straddling (type I), with the lower conduction edge in Sr₂Si and the higher valence edge in Sr₂Si"}, "standard_errors": {}, "definitions": {"valence_offset_eV": "The film's valence edge less the substrate's.", "conduction_offset_eV": "The film's conduction edge less the substrate's.", "work_of_separation_J_per_m2": "The energy to part the interface into two relaxed slabs, with the film still strained.", "shortest_distance_across_A": "The shortest distance between an atom of the substrate and one of the film.", "interface_dipole_eV": "How far joining raises the film's levels against the substrate's, from where a common vacuum level puts them."}, "search": ["the learned potential PET-MAD, with D3's dispersion, relaxed 32 placings, and has a work of separation of 1.33 J/m² for this one", "Sr₂Si ends, before relaxing and in one cell of its face, in Sr, Sr at 1.1 Å, Si₂ at 1.9 Å, Sr at 2.7 Å", "ZnS ends, before relaxing and in one cell of its face, in ZnS, ZnS at 1.9 Å"], "other_endings": [], "bonding": "shortest distance across 2.18 Å (Zn–Si, the film's atom first); contacts within 1.17 times their covalent radii and 0.7 Å of both atoms' shortest: Zn–Si 4.1 per nm² at 2.18–2.60 Å, S–Sr 13.3 per nm² at 2.87–3.30 Å, Zn–Sr 5.1 per nm² at 3.16–3.35 Å", "structure": {"cell_A": [[5.12, 0.0, 0.0], [0.0, 19.12, 0.0], [0.0, 0.0, 56.0]], "symbols": "Sr Sr Si Si Sr Sr Sr Sr Si Si Sr Sr Sr Sr Si Si Sr Sr Sr Sr Si Si Sr Sr Sr Sr Si Si Sr Sr Sr Sr Si Si Sr Sr Sr Sr Si Si Sr Sr Sr Sr Si Si Sr Sr Sr Sr Si Si Sr Sr Sr Sr Si Si Sr Sr Sr Sr Si Si Sr Sr Sr Sr Si Si Sr Sr Zn S Zn S Zn S Zn S Zn S Zn S Zn S Zn S Zn S Zn S Zn S Zn S Zn S Zn S Zn S Zn S Zn S Zn S Zn S Zn S Zn S Zn S Zn S Zn S Zn S Zn S Zn S Zn S Zn S Zn S Zn S Zn S Zn S Zn S Zn S Zn S Zn S Zn S Zn S Zn S Zn S Zn S Zn S Zn S Zn S Zn S Zn S Zn S Zn S Zn S", "substrate_atoms": 72, "positions_from_the_learned_potential_A": [[1.28, 7.68, 6.62], [1.28, 3.75, 7.12], [3.84, 5.83, 7.89], [1.28, 0.95, 8.31], [3.84, 8.96, 8.97], [3.85, 3.1, 9.95], [1.29, 6.44, 10.29], [1.28, 0.73, 11.46], [3.84, 8.58, 12.17], [1.28, 3.8, 12.23], [3.84, 5.52, 12.99], [3.84, 1.68, 14.07], [1.28, 7.88, 14.38], [1.28, 4.04, 15.45], [3.84, 5.76, 16.22], [1.28, 0.98, 16.27], [3.84, 8.82, 17.04], [3.84, 3.1, 18.11], [1.28, 6.46, 18.42], [1.28, 0.74, 19.5], [3.84, 8.58, 20.26], [1.28, 3.8, 20.32], [3.84, 5.52, 21.08], [3.84, 1.68, 22.16], [1.28, 7.88, 22.47], [1.28, 4.04, 23.54], [3.84, 5.76, 24.31], [1.28, 0.98, 24.36], [3.81, 8.8, 25.05], [4.19, 3.05, 26.2], [1.25, 6.47, 26.64], [1.28, 0.6, 28.24], [3.67, 8.47, 28.11], [2.11, 3.77, 28.2], [2.77, 6.31, 30.14], [3.32, 2.0, 31.0], [1.28, 17.24, 6.62], [1.28, 13.31, 7.12], [3.84, 15.39, 7.89], [1.28, 10.51, 8.31], [3.84, 18.52, 8.97], [3.85, 12.66, 9.95], [1.29, 16.0, 10.29], [1.28, 10.29, 11.46], [3.84, 18.14, 12.17], [1.28, 13.36, 12.23], [3.84, 15.08, 12.99], [3.84, 11.24, 14.07], [1.28, 17.44, 14.38], [1.28, 13.6, 15.45], [3.84, 15.32, 16.22], [1.28, 10.54, 16.27], [3.84, 18.38, 17.04], [3.84, 12.66, 18.11], [1.28, 16.02, 18.42], [1.28, 10.3, 19.5], [3.84, 18.14, 20.26], [1.28, 13.36, 20.32], [3.84, 15.08, 21.08], [3.84, 11.24, 22.16], [1.28, 17.44, 22.47], [1.28, 13.6, 23.54], [3.84, 15.32, 24.31], [1.28, 10.54, 24.36], [3.82, 18.44, 25.16], [3.78, 12.62, 26.17], [1.15, 16.15, 26.49], [1.14, 10.16, 27.62], [3.85, 17.92, 28.22], [1.23, 13.43, 27.88], [3.37, 15.16, 29.52], [3.47, 10.03, 30.91], [1.92, 8.25, 48.82], [2.95, 10.16, 49.38], [4.09, 6.34, 47.38], [0.28, 8.25, 47.26], [1.56, 8.25, 45.32], [2.86, 6.33, 45.37], [4.11, 10.15, 43.41], [0.29, 8.24, 43.41], [1.55, 8.24, 41.47], [2.85, 10.15, 41.47], [4.11, 6.33, 39.53], [0.29, 8.24, 39.53], [1.55, 8.24, 37.59], [2.85, 6.33, 37.59], [4.1, 6.31, 35.71], [0.29, 8.23, 35.64], [1.59, 8.38, 33.75], [2.8, 6.35, 33.73], [4.75, 6.54, 32.6], [0.65, 8.22, 31.58], [1.92, 12.08, 48.82], [2.95, 13.99, 49.38], [4.09, 10.16, 47.38], [0.28, 12.07, 47.26], [1.56, 12.07, 45.32], [2.86, 10.16, 45.37], [4.11, 13.98, 43.41], [0.29, 12.06, 43.41], [1.55, 12.06, 41.47], [2.85, 13.98, 41.47], [4.11, 10.15, 39.53], [0.29, 12.06, 39.53], [1.55, 12.06, 37.59], [2.85, 10.15, 37.59], [4.16, 10.16, 35.72], [0.3, 12.1, 35.66], [1.74, 12.03, 33.89], [3.0, 10.15, 33.75], [0.93, 12.74, 29.94], [0.37, 11.94, 31.92], [1.92, 15.9, 48.82], [2.95, 17.81, 49.38], [4.09, 13.99, 47.38], [0.28, 15.9, 47.26], [1.56, 15.89, 45.32], [2.86, 13.98, 45.37], [4.11, 17.8, 43.41], [0.29, 15.89, 43.41], [1.55, 15.89, 41.47], [2.85, 17.8, 41.47], [4.11, 13.98, 39.53], [0.29, 15.89, 39.53], [1.55, 15.89, 37.59], [2.85, 13.98, 37.59], [4.15, 14.05, 35.71], [0.33, 15.93, 35.57], [1.61, 16.12, 33.61], [2.87, 14.06, 33.73], [4.71, 14.03, 32.45], [0.58, 15.81, 31.47], [1.92, 0.6, 48.82], [2.95, 2.52, 49.38], [4.09, 17.81, 47.38], [0.28, 0.6, 47.26], [1.56, 0.6, 45.32], [2.86, 17.81, 45.37], [4.11, 2.5, 43.41], [0.29, 0.59, 43.41], [1.55, 0.59, 41.47], [2.85, 2.5, 41.47], [4.11, 17.8, 39.53], [0.29, 0.59, 39.53], [1.55, 0.59, 37.59], [2.85, 17.8, 37.59], [4.03, 17.82, 35.57], [0.29, 0.57, 35.6], [1.54, 0.47, 33.64], [3.04, 17.85, 33.5], [4.8, 17.87, 30.41], [0.74, 0.6, 31.34], [1.92, 4.43, 48.82], [2.95, 6.34, 49.38], [4.09, 2.51, 47.38], [0.28, 4.43, 47.26], [1.56, 4.42, 45.32], [2.86, 2.51, 45.37], [4.11, 6.33, 43.41], [0.29, 4.42, 43.41], [1.55, 4.42, 41.47], [2.85, 6.33, 41.47], [4.11, 2.5, 39.53], [0.29, 4.42, 39.53], [1.55, 4.42, 37.59], [2.85, 2.5, 37.59], [4.09, 2.46, 35.65], [0.26, 4.42, 35.64], [1.52, 4.3, 33.73], [2.79, 2.46, 33.74], [0.49, 4.09, 29.68], [5.04, 4.43, 31.82]], "relaxed_positions_A": [[1.28, 7.68, 6.62], [1.28, 3.75, 7.12], [3.84, 5.83, 7.89], [1.28, 0.95, 8.31], [3.84, 8.96, 8.97], [3.85, 3.1, 9.95], [1.29, 6.44, 10.29], [1.28, 0.73, 11.46], [3.84, 8.58, 12.17], [1.28, 3.8, 12.23], [3.84, 5.52, 12.99], [3.84, 1.68, 14.07], [1.28, 7.88, 14.38], [1.28, 4.04, 15.45], [3.84, 5.76, 16.22], [1.28, 0.98, 16.27], [3.84, 8.82, 17.04], [3.84, 3.1, 18.11], [1.28, 6.46, 18.42], [1.28, 0.74, 19.5], [3.84, 8.58, 20.26], [1.28, 3.8, 20.32], [3.84, 5.52, 21.08], [3.84, 1.68, 22.16], [1.28, 7.88, 22.47], [1.28, 4.04, 23.54], [3.84, 5.76, 24.31], [1.28, 0.98, 24.36], [3.86, 8.78, 25.05], [3.76, 2.99, 26.15], [1.39, 6.45, 26.26], [1.23, 0.69, 28.22], [3.84, 8.01, 28.25], [1.12, 3.93, 28.0], [1.5, 6.49, 29.9], [3.55, 2.56, 30.9], [1.28, 17.24, 6.62], [1.28, 13.31, 7.12], [3.84, 15.39, 7.89], [1.28, 10.51, 8.31], [3.84, 18.52, 8.97], [3.85, 12.66, 9.95], [1.29, 16.0, 10.29], [1.28, 10.29, 11.46], [3.84, 18.14, 12.17], [1.28, 13.36, 12.23], [3.84, 15.08, 12.99], [3.84, 11.24, 14.07], [1.28, 17.44, 14.38], [1.28, 13.6, 15.45], [3.84, 15.32, 16.22], [1.28, 10.54, 16.27], [3.84, 18.38, 17.04], [3.84, 12.66, 18.11], [1.28, 16.02, 18.42], [1.28, 10.3, 19.5], [3.84, 18.14, 20.26], [1.28, 13.36, 20.32], [3.84, 15.08, 21.08], [3.84, 11.24, 22.16], [1.28, 17.44, 22.47], [1.28, 13.6, 23.54], [3.84, 15.32, 24.31], [1.28, 10.54, 24.36], [3.83, 18.41, 25.18], [3.97, 12.71, 26.19], [1.19, 16.1, 26.62], [1.3, 10.04, 27.63], [3.83, 17.91, 28.3], [1.53, 13.26, 27.99], [2.98, 15.44, 30.0], [3.39, 9.96, 31.04], [1.96, 8.36, 48.9], [2.99, 10.27, 49.46], [4.13, 6.45, 47.46], [0.31, 8.36, 47.35], [1.6, 8.36, 45.41], [2.9, 6.45, 45.46], [4.15, 10.26, 43.5], [0.32, 8.35, 43.5], [1.59, 8.35, 41.56], [2.88, 10.26, 41.56], [4.15, 6.44, 39.62], [0.32, 8.35, 39.62], [1.59, 8.35, 37.68], [2.88, 6.44, 37.68], [4.16, 6.38, 35.79], [0.3, 8.33, 35.78], [1.64, 8.44, 33.94], [2.86, 6.44, 33.86], [4.64, 6.51, 32.49], [0.58, 8.44, 31.87], [1.96, 12.19, 48.9], [2.99, 14.1, 49.46], [4.13, 10.27, 47.46], [0.31, 12.19, 47.35], [1.6, 12.18, 45.41], [2.9, 10.27, 45.46], [4.15, 14.09, 43.5], [0.32, 12.17, 43.5], [1.59, 12.17, 41.56], [2.88, 14.09, 41.56], [4.15, 10.26, 39.62], [0.32, 12.17, 39.62], [1.59, 12.17, 37.68], [2.88, 10.26, 37.68], [4.2, 10.27, 35.8], [0.32, 12.22, 35.75], [1.69, 12.1, 33.91], [2.99, 10.26, 33.87], [0.86, 12.68, 29.98], [0.24, 12.02, 32.01], [1.96, 16.01, 48.9], [2.99, 17.92, 49.46], [4.13, 14.1, 47.46], [0.31, 16.01, 47.35], [1.6, 16.01, 45.41], [2.9, 14.09, 45.46], [4.15, 17.91, 43.5], [0.32, 16.0, 43.5], [1.59, 16.0, 41.56], [2.88, 17.91, 41.56], [4.15, 14.09, 39.62], [0.32, 16.0, 39.62], [1.59, 16.0, 37.68], [2.88, 14.09, 37.68], [4.15, 14.15, 35.77], [0.32, 16.04, 35.7], [1.58, 16.24, 33.75], [2.82, 14.15, 33.81], [4.68, 14.11, 32.56], [0.45, 15.95, 31.64], [1.96, 0.72, 48.9], [2.99, 2.63, 49.46], [4.13, 17.92, 47.46], [0.31, 0.71, 47.35], [1.6, 0.71, 45.41], [2.9, 17.92, 45.46], [4.15, 2.61, 43.5], [0.32, 0.7, 43.5], [1.59, 0.7, 41.56], [2.88, 2.61, 41.56], [4.15, 17.91, 39.62], [0.32, 0.7, 39.62], [1.59, 0.7, 37.68], [2.88, 17.91, 37.68], [4.07, 17.96, 35.64], [0.37, 0.67, 35.65], [1.61, 0.65, 33.6], [3.03, 17.94, 33.58], [4.78, 18.11, 30.48], [0.81, 0.8, 31.33], [1.96, 4.54, 48.9], [2.99, 6.45, 49.46], [4.13, 2.63, 47.46], [0.31, 4.54, 47.35], [1.6, 4.53, 45.41], [2.9, 2.62, 45.46], [4.15, 6.44, 43.5], [0.32, 4.53, 43.5], [1.59, 4.53, 41.56], [2.88, 6.44, 41.56], [4.15, 2.61, 39.62], [0.32, 4.53, 39.62], [1.59, 4.53, 37.68], [2.88, 2.61, 37.68], [4.14, 2.54, 35.7], [0.32, 4.49, 35.75], [1.58, 4.39, 33.81], [2.94, 2.57, 33.74], [-0.96, 5.49, 28.14], [5.54, 4.59, 31.81]], "largest_force_eV_per_A": 0.05}, "notes_on_the_results": {"known_limit": "The crystals have begun to react or mix, which the values include, where atoms have lost at least half of their shortest bonds to their own crystal and are bonded to the other: 2 Zn of ZnS (from S to Si). Our DFT code often warns that a k-mesh, which is shifted off Γ, lacks the crystal's symmetry. For 107 bulk crystals with that warning, the HSE06 gaps were within 0.1 eV of VASP's. Its effect on the slabs is untested.", "warnings": ["The joined cell has rearranged, moving an atom of Sr in Sr₂Si by 2.6 Å and an atom of Zn in ZnS by 4.7 Å, and another search could end elsewhere."]}, "run_times": ["structure search with the learned potential PET-MAD and D3 (172 atoms): 365 s on 16 vCPUs (AMD EPYC).", "r²SCAN+rVV10 potentials and edges of a bulk crystal in our DFT code, 2 runs (2 to 12 atoms): 4 to 6 s each on 16 vCPUs (AMD EPYC).", "HSE06 band edges of a bulk crystal in our DFT code, 2 runs (2 to 12 atoms): 9 to 10 s each on 16 vCPUs (AMD EPYC, Intel Xeon).", "r²SCAN+rVV10 relaxation of a slab in our DFT code, 3 runs (72 to 172 atoms): 58 to 1,423 s each on 16 vCPUs (AMD EPYC).", "r²SCAN+rVV10 single point of a slab in our DFT code, 3 runs (72 to 172 atoms): 45 to 230 s each on 16 vCPUs (AMD EPYC)."]}